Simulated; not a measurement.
{"material": "I-42d AgInS₂(101) on P6₃/m Ca₅P₃O₁₂F(11-20)", "family": "junctions of semiconductors and insulators", "design": {"substrate": "Ca5P3O12F", "film": "AgInS2", "fit": 1}, "method": "One abrupt interface between two stoichiometric slabs in vacuum, at 0 K, with the film strained to the substrate. Indices are on the axes of each space group's standard setting. Each crystal was relaxed beforehand in r²SCAN+rVV10 in VASP. The learned potential PET-MAD ranked its faces and endings, and with D3 chose the arrangement, and but for magnetic metals and some other magnets set the film's thinning and inner displacements and each slab's far face, which DFT holds as they are. r²SCAN+rVV10 in our DFT code (PAW, 480 eV, dipole correction) relaxed up to 6 Å on each side of the interface, and the same atoms of each slab alone, for up to three pairs of endings. The values are those of the pair with the highest work of separation less the cost of its two cuts, which is the potential's less what the bare slabs gain in DFT. Band edges are those of the unstrained bulk crystals in HSE06, plus any spin–orbit shift from r²SCAN in VASP, lined up by the atoms' potentials in each slab's middle, and followed to the interface along any field there.", "check_against_measurements": {"summary": "The valence offsets were compared with published measurements on 103 pairs, whatever face was measured, and the conduction offsets on 40, many of them derived from measured gaps. They were 0.91 and 0.93 eV off (root mean square). Half of the valence offsets were within 0.38 eV, but 19 missed by over 1 eV, and the worst by 3.9 eV. Sorted afterwards, those with a face that is said to be made neutral by a partly filled plane, or with a warning of a field, did no better than predicting no change, and those with a gap of over 6 eV were about 1.2 eV off. The work and the dipole are unchecked. About a fifth of the library was added after this comparison: most of its magnets, ordered alloys and semimetals, every crystal of over 24 atoms, and those with Pr, Nd or a noble gas.", "properties": {"valence offset": {"bar": "missed, with a mean error in a change of 0.92 eV, against a bar of 0.35 and 1.76 for predicting no change", "least_change_taken_as_resolved": "0.95 eV"}, "conduction offset": {"bar": "missed, with a mean error in a change of 0.70 eV, against a bar of 0.35 and 1.42 for predicting no change", "least_change_taken_as_resolved": "0.95 eV"}}}, "known_limit": "Our DFT code often warns that a k-mesh, which is shifted off Γ, lacks the crystal's symmetry. For 107 bulk crystals with that warning, the HSE06 gaps were within 0.1 eV of VASP's. Its effect on the slabs is untested.", "warnings": ["Only those faces of Ca₅P₃O₁₂F that have small cells were tried, so it may have one of lower energy.", "Nothing tests how far the two crystals would react in time, or whether this interface could be grown. Other faces, endings or oxygen contents can give very different values."], "caution": "Some of these results are doubtful; see the notes after them.", "substrate": {"formula": "Ca5P3O12F", "space_group": "P6_3/m", "lattice_lengths_A": [9.32, 9.32, 6.859], "face": "(11-20)", "cells_in_the_ending": 1, "outer_planes_before_relaxing": "Ca₂OF, O₄ at 1.1 Å, Ca₂PO at 1.4 Å, PO₂ at 1.9 Å (the cut goes through a plane of Ca₄O₂F₂, and leaves it partly filled, with Ca₂OF)", "on_the_relaxed_bare_face": "each element's outermost atom lies at a depth of 0.0 Å for O, 0.6 Å for F, 0.7 Å for Ca and 1.3 Å for P", "hse06_gap_eV": 7.54, "r2scan_rvv10_gap_without_spin_orbit_coupling_eV": 6.38, "spin_orbit_coupling_included": false, "bare_ionisation_energy_eV": 7.09, "bare_electron_affinity_eV": -0.45}, "film": {"formula": "AgInS2", "space_group": "I-42d", "lattice_lengths_A": [5.877, 5.877, 11.228], "face": "(101)", "cells_in_the_ending": 1, "outer_planes_before_relaxing": "S, In at 0.6 Å, S at 1.2 Å, In at 1.9 Å", "on_the_relaxed_bare_face": "each element's outermost atom lies at a depth of 0.0 Å for S, 1.2 Å for In and 3.0 Å for Ag", "note": "The lattice lengths are the unstrained crystal's, and the bare levels the strained film's.", "hse06_gap_eV": 1.45, "r2scan_rvv10_gap_without_spin_orbit_coupling_eV": 0.78, "spin_orbit_coupling_included": true, "bare_ionisation_energy_eV": 6.43, "bare_electron_affinity_eV": 4.98}, "fit": "3 cells of AgInS₂(101) on 1 of Ca₅P₃O₁₂F(11-20), with [11-1] along [0001], in 110.7 Å² and 288 atoms; the film is strained by +1.5% and −2.3% in the plane and +0.6% along its normal", "values": {"valence_offset_eV": 2.68, "conduction_offset_eV": -3.41, "work_of_separation_J_per_m2": 0.67, "shortest_distance_across_A": 2.14, "interface_dipole_eV": 2.02, "alignment": "straddling (type I), with the lower conduction edge in AgInS₂ and the higher valence edge in AgInS₂"}, "standard_errors": {}, "definitions": {"valence_offset_eV": "The film's valence edge less the substrate's.", "conduction_offset_eV": "The film's conduction edge less the substrate's.", "work_of_separation_J_per_m2": "The energy to part the interface into two relaxed slabs, with the film still strained.", "shortest_distance_across_A": "The shortest distance between an atom of the substrate and one of the film.", "interface_dipole_eV": "How far joining raises the film's levels against the substrate's, from where a common vacuum level puts them."}, "search": ["the learned potential PET-MAD, with D3's dispersion, relaxed 64 placings of 2 pairs of endings, and has a work of separation of 0.70 J/m² for this one", "Ca₅P₃O₁₂F ends, before relaxing and in one cell of its face, in Ca₂OF, O₄ at 1.1 Å, Ca₂PO at 1.4 Å, PO₂ at 1.9 Å (the cut goes through a plane of Ca₄O₂F₂, and leaves it partly filled, with Ca₂OF)", "AgInS₂ ends, before relaxing and in one cell of its face, in S, In at 0.6 Å, S at 1.2 Å, In at 1.9 Å"], "other_endings": ["in the same DFT with AgInS₂ ending in Ag, S at 0.7 Å, Ag at 1.3 Å, S at 2.0 Å, which ranks 0.19 J/m² behind: valence offset +2.03 eV, conduction offset −4.06 eV, dipole +1.18 eV and work of separation 0.51 J/m², with a bare ionisation energy of 6.24 eV for AgInS₂ and Ag–O nearest across (its joined cell's furthest atom, of Ag, moved 1.27 Å; less sure, for a field in a slab and a rearranged joined cell)"], "bonding": "shortest distance across 2.14 Å (In–O, the film's atom first); contacts within 1.17 times their covalent radii and 0.7 Å of both atoms' shortest: In–O 2.7 per nm² at 2.14–2.26 Å, S–Ca 5.4 per nm² at 2.73–3.20 Å", "structure": {"cell_A": [[6.859, 0.0, 0.0], [0.0, 16.142, 0.0], [0.0, 0.0, 60.48]], "symbols": "O Ca Ca F O O O O P Ca Ca O P O O O O O O P Ca Ca P O O O O O O P O Ca Ca P O O O O O Ca Ca Ca Ca F F O O O O O P Ca Ca O P O O O O O O P Ca Ca P O O O O O O P O Ca Ca P O O O O O Ca Ca Ca Ca F F O O O O O P Ca Ca O P O O O O O O P Ca Ca P O O O O O O P O Ca Ca P O O O O O Ca Ca Ca Ca F F O O O O O P Ca Ca O P O O O O O O P Ca Ca P O O O O O O P O Ca Ca P O O O O Ca Ca F O Ag S Ag S In S In S Ag S Ag S In S In S Ag S Ag S In S In S Ag S Ag S In S In S Ag S Ag S In S In S Ag S Ag S In S In S Ag S Ag S In S In S Ag S Ag S In S In S Ag S Ag S In S In S Ag S Ag S In S In S Ag S Ag S In S In S Ag S Ag S In S In S Ag S Ag S In S In S Ag S Ag S In S In S Ag S Ag S In S In S", "substrate_atoms": 168, "positions_from_the_learned_potential_A": [[1.61, 7.06, 7.86], [0.19, 10.88, 8.54], [0.27, 5.38, 8.61], [5.16, 16.05, 8.41], [1.57, 12.49, 8.79], [2.69, 2.26, 8.99], [0.26, 3.02, 9.02], [1.63, 9.36, 8.98], [1.68, 7.84, 9.17], [4.99, 1.93, 9.35], [5.11, 14.26, 9.61], [5.15, 11.89, 9.42], [1.65, 3.09, 9.73], [1.98, 4.6, 9.85], [5.21, 5.47, 9.79], [0.42, 7.36, 10.01], [2.88, 7.52, 10.08], [2.9, 14.22, 10.09], [0.43, 14.19, 10.26], [1.68, 13.29, 10.08], [1.7, 0.15, 10.54], [5.04, 7.87, 10.68], [5.14, 11.07, 10.74], [3.99, 10.07, 10.88], [6.42, 10.18, 10.67], [6.32, 0.7, 10.99], [3.85, 0.72, 11.12], [1.57, 2.51, 11.18], [4.94, 3.36, 11.22], [5.16, 4.89, 11.2], [1.76, 12.38, 11.34], [1.78, 9.99, 11.56], [1.79, 6.07, 11.68], [5.13, 0.26, 11.84], [5.12, 14.88, 12.03], [4.04, 5.6, 12.0], [6.47, 5.17, 11.98], [5.17, 12.02, 11.95], [1.72, 15.15, 12.57], [6.83, 2.76, 12.81], [0.02, 13.44, 12.8], [3.42, 13.42, 12.84], [3.38, 2.64, 12.83], [1.76, 8.08, 12.83], [5.29, 8.09, 12.87], [5.18, 1.01, 13.18], [1.74, 4.17, 13.6], [2.96, 10.85, 13.61], [0.49, 10.83, 13.6], [1.71, 1.28, 13.71], [1.71, 15.9, 13.91], [5.14, 10.08, 13.92], [5.14, 6.12, 14.02], [5.14, 3.77, 14.17], [1.71, 11.29, 14.4], [1.71, 12.83, 14.44], [5.14, 13.51, 14.49], [0.48, 15.45, 14.71], [2.95, 15.45, 14.71], [2.95, 6.01, 14.82], [0.48, 6.01, 14.82], [1.71, 5.1, 14.83], [1.71, 8.13, 15.11], [5.14, 16.08, 15.2], [5.14, 2.97, 15.49], [3.91, 2.06, 15.5], [6.38, 2.06, 15.5], [6.38, 8.76, 15.61], [3.91, 8.76, 15.61], [1.71, 10.7, 15.82], [5.14, 11.38, 15.88], [5.14, 12.93, 15.91], [1.71, 4.3, 16.14], [1.71, 1.95, 16.29], [1.71, 14.14, 16.4], [5.14, 8.31, 16.4], [5.14, 6.79, 16.61], [3.91, 13.39, 16.7], [6.38, 13.39, 16.7], [5.14, 3.91, 16.7], [1.71, 7.09, 17.22], [0.0, 10.76, 17.49], [6.85, 5.38, 17.49], [3.43, 5.38, 17.49], [3.42, 10.76, 17.49], [1.71, 16.14, 17.49], [5.14, 16.14, 17.49], [5.14, 9.06, 17.75], [1.71, 12.23, 18.27], [2.95, 2.76, 18.28], [0.48, 2.76, 18.28], [1.71, 9.35, 18.37], [1.71, 7.83, 18.57], [5.14, 2.01, 18.58], [5.14, 14.2, 18.68], [5.14, 11.84, 18.83], [1.71, 3.22, 19.06], [1.71, 4.76, 19.1], [5.14, 5.44, 19.15], [0.48, 7.38, 19.36], [2.95, 7.38, 19.36], [2.95, 14.08, 19.48], [0.48, 14.08, 19.48], [1.71, 13.17, 19.48], [1.71, 0.06, 19.77], [5.14, 8.01, 19.86], [5.14, 11.04, 20.15], [3.91, 10.13, 20.16], [6.38, 10.13, 20.16], [6.38, 0.69, 20.27], [3.91, 0.69, 20.27], [1.71, 2.63, 20.48], [5.14, 3.31, 20.54], [5.14, 4.85, 20.57], [1.71, 12.37, 20.8], [1.71, 10.02, 20.95], [1.71, 6.06, 21.06], [5.14, 0.24, 21.06], [5.13, 14.87, 21.29], [3.91, 5.3, 21.38], [6.38, 5.28, 21.38], [5.16, 11.99, 21.37], [1.55, 15.17, 21.83], [0.01, 2.74, 22.08], [6.84, 13.44, 22.09], [3.44, 13.44, 22.15], [3.42, 2.71, 22.21], [1.76, 8.06, 22.13], [5.06, 8.03, 22.12], [5.18, 1.01, 22.42], [1.72, 4.22, 22.84], [3.04, 10.93, 22.85], [0.57, 10.68, 22.92], [1.69, 1.29, 22.98], [1.71, 15.91, 23.17], [5.19, 10.04, 23.18], [5.11, 6.11, 23.41], [4.98, 3.81, 23.93], [1.78, 11.29, 23.67], [1.66, 12.84, 23.64], [5.37, 13.64, 23.99], [0.57, 15.55, 24.13], [3.02, 15.36, 23.77], [2.83, 6.03, 24.29], [0.43, 5.99, 24.08], [1.63, 5.05, 24.14], [1.59, 8.2, 24.34], [5.12, 16.02, 24.5], [4.87, 2.79, 25.08], [3.72, 1.83, 24.75], [6.16, 1.97, 25.15], [6.22, 8.5, 24.7], [3.79, 8.84, 25.0], [1.86, 10.78, 25.09], [5.39, 11.35, 25.06], [5.35, 12.86, 25.31], [1.69, 4.1, 25.34], [1.51, 1.76, 25.53], [1.91, 14.13, 25.55], [5.06, 8.21, 25.64], [4.88, 6.71, 25.84], [4.02, 13.16, 26.05], [6.61, 13.26, 26.19], [4.53, 3.42, 26.49], [3.23, 5.37, 26.58], [3.7, 10.74, 26.49], [2.13, 16.04, 26.5], [5.24, 8.91, 27.03], [4.0, 11.26, 52.0], [0.06, 14.46, 52.62], [6.5, 9.92, 51.26], [1.3, 7.94, 50.9], [6.01, 13.79, 50.46], [0.25, 11.68, 49.66], [2.6, 12.04, 49.0], [3.7, 9.91, 48.46], [6.09, 10.42, 47.69], [0.33, 8.22, 47.09], [2.71, 8.8, 46.37], [6.12, 12.01, 45.71], [1.59, 12.56, 45.1], [2.72, 10.46, 44.46], [5.05, 10.9, 43.78], [1.59, 14.15, 43.2], [1.69, 9.26, 42.45], [5.08, 12.44, 41.85], [0.6, 13.03, 41.14], [1.72, 10.85, 40.47], [4.04, 11.4, 39.86], [0.61, 14.68, 39.22], [0.65, 9.74, 38.54], [1.76, 7.61, 37.96], [6.44, 13.49, 37.21], [0.68, 11.28, 36.61], [3.06, 11.87, 35.9], [6.46, 15.07, 35.23], [6.5, 10.25, 34.62], [0.78, 8.14, 33.98], [3.11, 8.58, 33.3], [6.71, 11.94, 32.82], [2.05, 12.79, 31.66], [3.1, 10.29, 31.55], [5.57, 10.71, 30.99], [1.7, 13.99, 29.42], [2.06, 8.95, 29.79], [4.91, 12.04, 28.93], [0.31, 12.3, 28.12], [1.39, 10.14, 27.79], [1.72, 5.88, 52.0], [4.63, 9.07, 52.62], [4.21, 4.54, 51.26], [5.87, 2.56, 50.9], [3.73, 8.41, 50.46], [4.82, 6.3, 49.66], [0.32, 6.66, 49.0], [1.41, 4.53, 48.46], [3.81, 5.04, 47.69], [4.9, 2.84, 47.09], [0.43, 3.42, 46.37], [3.83, 6.63, 45.71], [6.16, 7.18, 45.1], [0.43, 5.08, 44.46], [2.76, 5.52, 43.78], [6.16, 8.77, 43.2], [6.26, 3.88, 42.45], [2.79, 7.06, 41.85], [5.17, 7.65, 41.14], [6.29, 5.47, 40.47], [1.76, 6.02, 39.86], [5.18, 9.3, 39.22], [5.22, 4.36, 38.54], [6.33, 2.23, 37.96], [4.15, 8.11, 37.21], [5.25, 5.9, 36.61], [0.77, 6.49, 35.9], [4.18, 9.69, 35.23], [4.22, 4.87, 34.62], [5.35, 2.76, 33.98], [0.82, 3.2, 33.3], [4.26, 6.48, 32.78], [6.69, 6.49, 32.23], [1.37, 4.75, 31.49], [3.82, 5.14, 30.61], [6.64, 8.48, 30.6], [0.42, 4.0, 29.35], [3.37, 6.98, 28.95], [5.76, 7.51, 28.56], [0.3, 5.73, 27.66], [6.29, 0.5, 52.0], [2.34, 3.69, 52.62], [1.92, 15.31, 51.26], [3.59, 13.32, 50.9], [1.44, 3.03, 50.46], [2.53, 0.92, 49.66], [4.89, 1.28, 49.0], [5.98, 15.29, 48.46], [1.52, 15.8, 47.69], [2.62, 13.6, 47.09], [5.0, 14.18, 46.37], [1.55, 1.25, 45.71], [3.87, 1.8, 45.1], [5.01, 15.84, 44.46], [0.48, 0.14, 43.78], [3.88, 3.38, 43.2], [3.98, 14.65, 42.45], [0.5, 1.68, 41.85], [2.88, 2.27, 41.14], [4.01, 0.09, 40.47], [6.33, 0.64, 39.86], [2.89, 3.92, 39.22], [2.93, 15.12, 38.54], [4.05, 12.99, 37.96], [1.86, 2.73, 37.21], [2.96, 0.52, 36.61], [5.34, 1.11, 35.9], [1.89, 4.31, 35.23], [1.93, 15.63, 34.62], [3.06, 13.52, 33.98], [5.39, 13.96, 33.3], [1.78, 0.99, 32.62], [4.24, 1.4, 32.07], [5.31, 15.38, 31.23], [0.69, 0.21, 30.12], [5.08, 3.09, 30.12], [4.19, 14.41, 29.17], [1.62, 2.03, 28.46], [4.1, 1.98, 28.16], [5.21, 16.04, 27.61]], "relaxed_positions_A": [[1.61, 7.06, 7.86], [0.19, 10.88, 8.54], [0.27, 5.38, 8.61], [5.16, 16.05, 8.41], [1.57, 12.49, 8.79], [2.69, 2.26, 8.99], [0.26, 3.02, 9.02], [1.63, 9.36, 8.98], [1.68, 7.84, 9.17], [4.99, 1.93, 9.35], [5.11, 14.26, 9.61], [5.15, 11.89, 9.42], [1.65, 3.09, 9.73], [1.98, 4.6, 9.85], [5.21, 5.47, 9.79], [0.42, 7.36, 10.01], [2.88, 7.52, 10.08], [2.9, 14.22, 10.09], [0.43, 14.19, 10.26], [1.68, 13.29, 10.08], [1.7, 0.15, 10.54], [5.04, 7.87, 10.68], [5.14, 11.07, 10.74], [3.99, 10.07, 10.88], [6.42, 10.18, 10.67], [6.32, 0.7, 10.99], [3.85, 0.72, 11.12], [1.57, 2.51, 11.18], [4.94, 3.36, 11.22], [5.16, 4.89, 11.2], [1.76, 12.38, 11.34], [1.78, 9.99, 11.56], [1.79, 6.07, 11.68], [5.13, 0.26, 11.84], [5.12, 14.88, 12.03], [4.04, 5.6, 12.0], [6.47, 5.17, 11.98], [5.17, 12.02, 11.95], [1.72, 15.15, 12.57], [6.83, 2.76, 12.81], [0.02, 13.44, 12.8], [3.42, 13.42, 12.84], [3.38, 2.64, 12.83], [1.76, 8.08, 12.83], [5.29, 8.09, 12.87], [5.18, 1.01, 13.18], [1.74, 4.17, 13.6], [2.96, 10.85, 13.61], [0.49, 10.83, 13.6], [1.71, 1.28, 13.71], [1.71, 15.9, 13.91], [5.14, 10.08, 13.92], [5.14, 6.12, 14.02], [5.14, 3.77, 14.17], [1.71, 11.29, 14.4], [1.71, 12.83, 14.44], [5.14, 13.51, 14.49], [0.48, 15.45, 14.71], [2.95, 15.45, 14.71], [2.95, 6.01, 14.82], [0.48, 6.01, 14.82], [1.71, 5.1, 14.83], [1.71, 8.13, 15.11], [5.14, 16.08, 15.2], [5.14, 2.97, 15.49], [3.91, 2.06, 15.5], [6.38, 2.06, 15.5], [6.38, 8.76, 15.61], [3.91, 8.76, 15.61], [1.71, 10.7, 15.82], [5.14, 11.38, 15.88], [5.14, 12.93, 15.91], [1.71, 4.3, 16.14], [1.71, 1.95, 16.29], [1.71, 14.14, 16.4], [5.14, 8.31, 16.4], [5.14, 6.79, 16.61], [3.91, 13.39, 16.7], [6.38, 13.39, 16.7], [5.14, 3.91, 16.7], [1.71, 7.09, 17.22], [0.0, 10.76, 17.49], [6.85, 5.38, 17.49], [3.43, 5.38, 17.49], [3.42, 10.76, 17.49], [1.71, 16.14, 17.49], [5.14, 16.14, 17.49], [5.14, 9.06, 17.75], [1.71, 12.23, 18.27], [2.95, 2.76, 18.28], [0.48, 2.76, 18.28], [1.71, 9.35, 18.37], [1.71, 7.83, 18.57], [5.14, 2.01, 18.58], [5.14, 14.2, 18.68], [5.14, 11.84, 18.83], [1.71, 3.22, 19.06], [1.71, 4.76, 19.1], [5.14, 5.44, 19.15], [0.48, 7.38, 19.36], [2.95, 7.38, 19.36], [2.95, 14.08, 19.48], [0.48, 14.08, 19.48], [1.71, 13.17, 19.48], [1.71, 0.06, 19.77], [5.14, 8.01, 19.86], [5.14, 11.04, 20.15], [3.91, 10.13, 20.16], [6.38, 10.13, 20.16], [6.38, 0.69, 20.27], [3.91, 0.69, 20.27], [1.71, 2.63, 20.48], [5.14, 3.31, 20.54], [5.14, 4.85, 20.57], [1.71, 12.37, 20.8], [1.71, 10.02, 20.95], [1.71, 6.06, 21.06], [5.14, 0.24, 21.06], [5.13, 14.87, 21.29], [3.91, 5.3, 21.38], [6.38, 5.28, 21.38], [5.16, 11.99, 21.37], [1.56, 15.16, 21.83], [0.01, 2.73, 22.09], [6.84, 13.43, 22.11], [3.43, 13.44, 22.16], [3.42, 2.71, 22.21], [1.75, 8.07, 22.14], [5.06, 8.03, 22.11], [5.18, 1.01, 22.41], [1.72, 4.22, 22.85], [3.04, 10.94, 22.84], [0.57, 10.71, 22.9], [1.69, 1.28, 22.97], [1.71, 15.9, 23.16], [5.19, 10.05, 23.19], [5.12, 6.1, 23.41], [4.98, 3.8, 23.91], [1.78, 11.29, 23.66], [1.67, 12.84, 23.66], [5.36, 13.63, 23.98], [0.56, 15.54, 24.12], [3.02, 15.35, 23.77], [2.84, 6.03, 24.29], [0.43, 5.99, 24.09], [1.63, 5.05, 24.14], [1.6, 8.19, 24.36], [5.12, 16.01, 24.49], [4.87, 2.78, 25.06], [3.72, 1.82, 24.73], [6.16, 1.96, 25.12], [6.24, 8.51, 24.7], [3.81, 8.85, 24.98], [1.86, 10.74, 25.07], [5.4, 11.35, 25.08], [5.34, 12.85, 25.32], [1.7, 4.11, 25.35], [1.51, 1.77, 25.54], [1.9, 14.14, 25.57], [5.07, 8.21, 25.63], [4.89, 6.72, 25.82], [4.01, 13.15, 26.05], [6.6, 13.27, 26.19], [4.54, 3.41, 26.47], [3.26, 5.36, 26.57], [3.7, 10.73, 26.48], [2.12, 16.05, 26.49], [5.23, 8.91, 27.02], [4.02, 11.25, 52.01], [0.07, 14.45, 52.63], [6.51, 9.92, 51.26], [1.31, 7.93, 50.91], [6.03, 13.79, 50.47], [0.26, 11.67, 49.67], [2.62, 12.04, 49.01], [3.71, 9.9, 48.46], [6.11, 10.42, 47.7], [0.35, 8.21, 47.09], [2.73, 8.8, 46.38], [6.14, 12.0, 45.72], [1.6, 12.56, 45.1], [2.73, 10.45, 44.46], [5.06, 10.89, 43.79], [1.6, 14.14, 43.21], [1.7, 9.26, 42.46], [5.09, 12.43, 41.85], [0.61, 13.02, 41.14], [1.73, 10.84, 40.48], [4.06, 11.4, 39.87], [0.62, 14.68, 39.22], [0.66, 9.73, 38.55], [1.78, 7.6, 37.97], [6.45, 13.48, 37.22], [0.69, 11.28, 36.61], [3.07, 11.86, 35.9], [6.48, 15.07, 35.24], [6.52, 10.24, 34.63], [0.79, 8.14, 33.98], [3.12, 8.58, 33.31], [6.71, 11.93, 32.82], [2.05, 12.8, 31.68], [3.08, 10.3, 31.56], [5.54, 10.71, 31.0], [1.7, 13.99, 29.43], [2.06, 8.97, 29.8], [4.91, 12.03, 28.93], [0.31, 12.31, 28.13], [1.37, 10.14, 27.78], [1.73, 5.87, 52.01], [4.65, 9.07, 52.63], [4.22, 4.54, 51.26], [5.89, 2.55, 50.91], [3.74, 8.4, 50.47], [4.83, 6.29, 49.67], [0.33, 6.65, 49.01], [1.42, 4.52, 48.46], [3.82, 5.03, 47.7], [4.92, 2.83, 47.09], [0.44, 3.42, 46.38], [3.85, 6.62, 45.72], [6.17, 7.17, 45.1], [0.45, 5.07, 44.46], [2.78, 5.51, 43.79], [6.18, 8.76, 43.21], [6.28, 3.88, 42.46], [2.8, 7.05, 41.85], [5.19, 7.64, 41.14], [6.31, 5.46, 40.48], [1.77, 6.02, 39.87], [5.19, 9.29, 39.22], [5.24, 4.35, 38.55], [6.35, 2.22, 37.97], [4.16, 8.1, 37.22], [5.26, 5.9, 36.61], [0.78, 6.48, 35.9], [4.19, 9.69, 35.24], [4.23, 4.86, 34.63], [5.36, 2.76, 33.98], [0.83, 3.2, 33.31], [4.27, 6.47, 32.78], [6.7, 6.52, 32.23], [1.35, 4.75, 31.49], [3.79, 5.14, 30.62], [6.63, 8.5, 30.59], [0.41, 3.99, 29.35], [3.35, 6.99, 28.95], [5.75, 7.52, 28.56], [0.27, 5.72, 27.65], [6.31, 0.49, 52.01], [2.36, 3.69, 52.63], [1.94, 15.3, 51.26], [3.6, 13.31, 50.91], [1.45, 3.02, 50.47], [2.55, 0.91, 49.67], [4.91, 1.27, 49.01], [6.0, 15.28, 48.46], [1.53, 15.8, 47.7], [2.63, 13.59, 47.09], [5.01, 14.18, 46.38], [1.56, 1.24, 45.72], [3.89, 1.79, 45.1], [5.02, 15.83, 44.46], [0.49, 0.13, 43.79], [3.89, 3.38, 43.21], [3.99, 14.64, 42.46], [0.52, 1.67, 41.85], [2.9, 2.26, 41.14], [4.02, 0.08, 40.48], [6.34, 0.64, 39.87], [2.91, 3.91, 39.22], [2.95, 15.11, 38.55], [4.06, 12.98, 37.97], [1.88, 2.72, 37.22], [2.98, 0.51, 36.61], [5.36, 1.1, 35.9], [1.91, 4.31, 35.24], [1.94, 15.62, 34.63], [3.08, 13.52, 33.98], [5.41, 13.96, 33.31], [1.82, 0.99, 32.62], [4.28, 1.4, 32.08], [5.33, 15.37, 31.22], [0.74, 0.2, 30.22], [5.06, 3.1, 30.1], [4.2, 14.41, 29.16], [1.62, 2.01, 28.47], [4.09, 1.97, 28.15], [5.19, 16.03, 27.58]], "largest_force_eV_per_A": 0.079}, "notes_on_the_results": {"warnings": ["Ca₅P₃O₁₂F's bare levels, and so the dipole, are those of its partly filled plane, and may be far from a real surface's. So may the line-up, where the crystals hardly bond.", "The slab of AgInS₂ carries a field, by which its levels are put 0.20 eV lower at the interface than in its middle. The values are less sure for that."]}, "run_times": ["structure search with the learned potential PET-MAD and D3 (288 atoms): 1,095 s on 16 vCPUs (AMD EPYC).", "r²SCAN+rVV10 potentials and edges of a bulk crystal in our DFT code, 2 runs (8 to 42 atoms): 7 to 20 s each on 16 vCPUs (AMD EPYC).", "HSE06 band edges of a bulk crystal in our DFT code (42 atoms): 17 s on 60 vCPUs (AMD EPYC).", "HSE06 band edges of a bulk crystal in our DFT code (8 atoms): 20 s on 16 vCPUs (AMD EPYC).", "r²SCAN+rVV10 relaxation of a slab in our DFT code, 5 runs (120 to 288 atoms): 92 to 1,169 s each on 16 vCPUs (AMD EPYC, Intel Xeon).", "r²SCAN+rVV10 single point of a slab in our DFT code, 2 runs (288 atoms): 320 to 454 s each on 60 vCPUs (Intel Xeon).", "r²SCAN+rVV10 single point of a slab in our DFT code, 3 runs (120 to 168 atoms): 115 to 143 s each on 16 vCPUs (AMD EPYC, Intel Xeon)."]}